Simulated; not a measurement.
{"material": "R-3c Al₂O₃(01-12) on I4₁/amd TaBO₄(110)", "family": "junctions of semiconductors and insulators", "design": {"substrate": "TaBO4", "film": "Al2O3", "fit": 1}, "method": "One abrupt interface between two stoichiometric slabs in vacuum, at 0 K, with the film strained to the substrate. Indices are on the axes of each space group's standard setting. Each crystal was relaxed beforehand in r²SCAN+rVV10 in VASP. The learned potential PET-MAD ranked its faces and endings, and with D3 chose the arrangement, and but for magnetic metals and some other magnets set the film's thinning and inner displacements and each slab's far face, which DFT holds as they are. r²SCAN+rVV10 in our DFT code (PAW, 480 eV, dipole correction) relaxed up to 6 Å on each side of the interface, and the same atoms of each slab alone, for up to three pairs of endings. The values are those of the pair with the highest work of separation less the cost of its two cuts, which is the potential's less what the bare slabs gain in DFT. Band edges are those of the unstrained bulk crystals in HSE06, plus any spin–orbit shift from r²SCAN in VASP, lined up by the atoms' potentials in each slab's middle, and followed to the interface along any field there.", "check_against_measurements": {"summary": "The valence offsets were compared with published measurements on 103 pairs, whatever face was measured, and the conduction offsets on 40, many of them derived from measured gaps. They were 0.91 and 0.93 eV off (root mean square). Half of the valence offsets were within 0.38 eV, but 19 missed by over 1 eV, and the worst by 3.9 eV. Sorted afterwards, those with a face that is said to be made neutral by a partly filled plane, or with a warning of a field, did no better than predicting no change, and those with a gap of over 6 eV were about 1.2 eV off. The work and the dipole are unchecked. About a fifth of the library was added after this comparison: most of its magnets, ordered alloys and semimetals, every crystal of over 24 atoms, and those with Pr, Nd or a noble gas.", "properties": {"valence offset": {"bar": "missed, with a mean error in a change of 0.92 eV, against a bar of 0.35 and 1.76 for predicting no change", "least_change_taken_as_resolved": "0.95 eV"}, "conduction offset": {"bar": "missed, with a mean error in a change of 0.70 eV, against a bar of 0.35 and 1.42 for predicting no change", "least_change_taken_as_resolved": "0.95 eV"}}}, "known_limit": "Our DFT code often warns that a k-mesh, which is shifted off Γ, lacks the crystal's symmetry. For 107 bulk crystals with that warning, the HSE06 gaps were within 0.1 eV of VASP's. Its effect on the slabs is untested.", "warnings": ["Nothing tests how far the two crystals would react in time, or whether this interface could be grown. Other faces, endings or oxygen contents can give very different values."], "substrate": {"formula": "TaBO4", "space_group": "I4_1/amd", "lattice_lengths_A": [6.203, 6.203, 5.486], "face": "(110)", "cells_in_the_ending": 1, "outer_planes_before_relaxing": "O₂, TaB at 0.8 Å, O₂ at 1.6 Å, O₂ at 2.2 Å", "on_the_relaxed_bare_face": "each element's outermost atom lies at a depth of 0.0 Å for O, 0.7 Å for B and 1.3 Å for Ta", "hse06_gap_eV": 5.29, "r2scan_rvv10_gap_without_spin_orbit_coupling_eV": 4.11, "spin_orbit_coupling_included": true, "bare_ionisation_energy_eV": 9.16, "bare_electron_affinity_eV": 3.87}, "film": {"formula": "Al2O3", "space_group": "R-3c", "lattice_lengths_A": [4.749, 4.749, 12.952], "face": "(01-12)", "cells_in_the_ending": 1, "outer_planes_before_relaxing": "O₂, Al₂ at 0.4 Å, O₂ at 1.1 Å, Al₂ at 1.8 Å", "on_the_relaxed_bare_face": "each element's outermost atom lies at a depth of 0.0 Å for O and 0.4 Å for Al", "note": "The lattice lengths are the unstrained crystal's, and the bare levels the strained film's.", "hse06_gap_eV": 8.2, "r2scan_rvv10_gap_without_spin_orbit_coupling_eV": 7.18, "spin_orbit_coupling_included": false, "bare_ionisation_energy_eV": 8.28, "bare_electron_affinity_eV": 0.09}, "fit": "2 cells of Al₂O₃(01-12) on 2 of TaBO₄(110), with [01-1-1] along [1-1-1], in 48.1 Å² and 196 atoms; the film is strained by +3.4% and −4.2% in the plane and +0.6% along its normal", "values": {"valence_offset_eV": 0.06, "conduction_offset_eV": 2.96, "work_of_separation_J_per_m2": 0.93, "shortest_distance_across_A": 1.85, "interface_dipole_eV": -0.82, "alignment": "between types I and II, as the two valence edges are nearly level"}, "standard_errors": {}, "definitions": {"valence_offset_eV": "The film's valence edge less the substrate's.", "conduction_offset_eV": "The film's conduction edge less the substrate's.", "work_of_separation_J_per_m2": "The energy to part the interface into two relaxed slabs, with the film still strained.", "shortest_distance_across_A": "The shortest distance between an atom of the substrate and one of the film.", "interface_dipole_eV": "How far joining raises the film's levels against the substrate's, from where a common vacuum level puts them."}, "search": ["the learned potential PET-MAD, with D3's dispersion, relaxed 32 placings, and has a work of separation of 0.94 J/m² for this one", "TaBO₄ ends, before relaxing and in one cell of its face, in O₂, TaB at 0.8 Å, O₂ at 1.6 Å, O₂ at 2.2 Å", "Al₂O₃ ends, before relaxing and in one cell of its face, in O₂, Al₂ at 0.4 Å, O₂ at 1.1 Å, Al₂ at 1.8 Å"], "other_endings": [], "bonding": "shortest distance across 1.85 Å (Al–O, the film's atom first); contacts within 1.17 times their covalent radii and 0.7 Å of both atoms' shortest: Al–O 6.2 per nm² at 1.85–1.96 Å, O–Ta 4.2 per nm² at 2.05–2.11 Å", "structure": {"cell_A": [[5.173, 0.0, 0.0], [0.645, 9.303, 0.0], [0.0, 0.0, 48.0]], "symbols": "O O Ta B O O O O Ta B O O O O Ta B O O O O Ta B O O O O Ta B O O O O Ta B O O O O Ta B O O O O Ta B O O O O Ta B O O O O Ta B O O O O Ta B O O O O Ta B O O O O Ta B O O O O Ta B O O O O Ta B O O O O Ta B O O O O Al Al O O Al Al O O O O Al Al O O Al Al O O O O Al Al O O Al Al O O O O Al Al O O Al Al O O O O Al Al O O Al Al O O O O Al Al O O Al Al O O O O Al Al O O Al Al O O O O Al Al O O Al Al O O O O Al Al O O Al Al O O O O Al Al O O Al Al O O", "substrate_atoms": 96, "positions_from_the_learned_potential_A": [[3.9, 1.04, 6.52], [4.21, 3.6, 6.51], [2.59, 0.0, 7.5], [4.04, 2.32, 7.25], [2.8, 2.05, 8.13], [5.27, 2.61, 8.15], [1.19, 0.38, 8.84], [1.72, 4.28, 8.85], [1.46, 2.33, 9.6], [5.17, 0.0, 9.64], [5.03, 1.22, 10.41], [3.06, 3.43, 10.4], [0.47, 3.43, 11.02], [2.44, 1.23, 11.01], [4.04, 2.33, 11.8], [2.59, -0.0, 11.8], [4.32, 4.25, 12.59], [3.76, 0.4, 12.59], [2.63, 2.72, 13.21], [0.28, 1.93, 13.21], [0.0, 0.0, 13.99], [1.45, 2.33, 13.99], [1.3, 3.56, 14.78], [1.61, 1.09, 14.78], [4.2, 1.09, 15.4], [3.88, 3.56, 15.4], [2.59, -0.0, 16.19], [4.04, 2.33, 16.19], [2.87, 1.93, 16.97], [5.22, 2.72, 16.97], [1.18, 0.4, 17.6], [1.73, 4.25, 17.6], [1.45, 2.33, 18.38], [0.0, 0.0, 18.38], [5.01, 1.24, 19.14], [3.05, 3.44, 19.2], [0.45, 3.43, 19.78], [2.4, 1.25, 19.86], [4.05, 2.32, 20.6], [3.26, 9.3, 20.59], [4.37, 4.22, 21.46], [3.84, 0.38, 21.29], [2.8, 2.61, 22.23], [0.34, 1.88, 21.92], [0.68, 9.26, 22.74], [1.37, 2.43, 22.84], [1.21, 3.78, 23.24], [1.26, 1.3, 23.79], [1.63, 5.69, 6.52], [1.94, 8.25, 6.51], [5.5, 4.65, 7.5], [1.78, 6.98, 7.25], [0.54, 6.7, 8.13], [3.01, 7.26, 8.15], [4.1, 5.03, 8.84], [4.63, 8.93, 8.85], [4.36, 6.98, 9.6], [2.91, 4.65, 9.64], [2.76, 5.88, 10.41], [0.8, 8.08, 10.4], [3.38, 8.08, 11.02], [5.35, 5.88, 11.01], [1.78, 6.98, 11.8], [5.5, 4.65, 11.8], [2.06, 8.9, 12.59], [1.5, 5.05, 12.59], [5.54, 7.38, 13.21], [3.19, 6.58, 13.21], [2.91, 4.65, 13.99], [4.36, 6.98, 13.99], [4.21, 8.21, 14.78], [4.52, 5.75, 14.78], [1.93, 5.75, 15.4], [1.62, 8.21, 15.4], [5.5, 4.65, 16.19], [1.78, 6.98, 16.19], [0.6, 6.58, 16.97], [2.95, 7.38, 16.97], [4.08, 5.05, 17.6], [4.64, 8.9, 17.6], [4.36, 6.98, 18.38], [2.91, 4.65, 18.38], [2.74, 5.9, 19.12], [0.79, 8.09, 19.18], [3.37, 8.09, 19.78], [5.3, 5.88, 19.82], [1.78, 6.95, 20.54], [0.34, 4.64, 20.59], [2.12, 8.87, 21.45], [1.57, 5.03, 21.26], [5.63, 7.28, 22.02], [3.22, 6.49, 21.85], [2.9, 4.61, 22.81], [4.3, 7.03, 22.65], [4.1, 8.32, 23.25], [4.27, 6.08, 23.75], [0.78, 3.68, 41.49], [3.4, 4.53, 41.43], [5.11, 5.15, 41.04], [2.42, 3.1, 41.05], [3.85, 2.04, 40.55], [1.19, 1.49, 40.48], [5.35, 2.88, 39.75], [2.6, 0.6, 39.72], [4.7, 4.53, 39.3], [2.06, 3.65, 39.3], [2.75, 1.33, 38.01], [0.21, 2.21, 38.01], [2.07, 2.96, 37.63], [4.81, 5.28, 37.64], [1.05, 4.37, 36.92], [3.58, 3.82, 36.91], [2.24, 0.57, 36.2], [4.99, 2.9, 36.2], [1.57, 2.21, 35.84], [4.1, 1.32, 35.85], [5.13, 3.64, 34.5], [2.6, 4.54, 34.49], [4.46, 5.28, 34.14], [1.7, 2.96, 34.15], [3.12, 2.04, 33.43], [0.48, 1.49, 33.42], [4.63, 2.9, 32.71], [1.89, 0.58, 32.7], [3.96, 4.54, 32.35], [1.32, 3.65, 32.36], [2.02, 1.32, 31.01], [4.67, 2.21, 31.0], [1.36, 2.96, 30.65], [4.09, 5.28, 30.65], [0.32, 4.35, 29.94], [2.86, 3.82, 29.94], [1.53, 0.56, 29.16], [4.24, 2.9, 29.18], [0.8, 2.2, 28.81], [3.35, 1.31, 28.82], [4.24, 3.75, 27.53], [1.76, 4.48, 27.53], [3.93, 5.54, 27.17], [0.97, 2.86, 27.1], [2.41, 2.0, 26.34], [4.94, 1.47, 26.32], [3.92, 3.01, 25.84], [1.33, 0.59, 25.49], [2.99, 4.26, 24.88], [0.4, 3.71, 25.55], [1.11, 8.33, 41.49], [3.73, 9.18, 41.43], [4.79, 0.49, 41.04], [2.74, 7.75, 41.05], [4.17, 6.69, 40.55], [1.51, 6.15, 40.48], [5.68, 7.53, 39.75], [2.92, 5.25, 39.72], [5.02, 9.18, 39.3], [2.39, 8.3, 39.3], [3.07, 5.98, 38.01], [0.53, 6.86, 38.01], [2.39, 7.61, 37.63], [4.49, 0.63, 37.64], [1.37, 9.02, 36.92], [3.91, 8.47, 36.91], [2.56, 5.23, 36.2], [5.32, 7.56, 36.2], [1.89, 6.87, 35.84], [4.42, 5.97, 35.85], [5.45, 8.3, 34.5], [2.92, 9.19, 34.49], [4.14, 0.63, 34.14], [2.03, 7.61, 34.15], [3.44, 6.69, 33.43], [0.8, 6.14, 33.42], [4.95, 7.55, 32.71], [2.21, 5.23, 32.7], [4.28, 9.19, 32.35], [1.64, 8.3, 32.36], [2.35, 5.97, 31.01], [4.99, 6.87, 31.0], [1.68, 7.61, 30.65], [3.77, 0.63, 30.65], [0.67, 9.02, 29.97], [3.19, 8.48, 29.94], [1.83, 5.18, 29.2], [4.63, 7.61, 29.24], [1.2, 6.82, 28.88], [3.74, 6.02, 28.86], [4.88, 8.3, 27.62], [2.19, 9.13, 27.49], [3.46, 0.5, 27.07], [1.34, 7.54, 27.21], [2.64, 6.5, 26.29], [5.31, 6.33, 26.2], [4.42, 7.59, 24.97], [1.5, 5.07, 25.81], [3.57, 9.03, 25.51], [0.93, 8.53, 24.64]], "relaxed_positions_A": [[3.9, 1.04, 6.52], [4.21, 3.6, 6.51], [2.59, 0.0, 7.5], [4.04, 2.32, 7.25], [2.8, 2.05, 8.13], [5.27, 2.61, 8.15], [1.19, 0.38, 8.84], [1.72, 4.28, 8.85], [1.46, 2.33, 9.6], [5.17, 0.0, 9.64], [5.03, 1.22, 10.41], [3.06, 3.43, 10.4], [0.47, 3.43, 11.02], [2.44, 1.23, 11.01], [4.04, 2.33, 11.8], [2.59, 0.0, 11.8], [4.32, 4.25, 12.59], [3.76, 0.4, 12.59], [2.63, 2.72, 13.21], [0.28, 1.93, 13.21], [0.0, 0.0, 13.99], [1.45, 2.33, 13.99], [1.3, 3.56, 14.78], [1.61, 1.09, 14.78], [4.2, 1.09, 15.4], [3.88, 3.56, 15.4], [2.59, 0.0, 16.19], [4.04, 2.33, 16.19], [2.87, 1.93, 16.97], [5.22, 2.72, 16.97], [1.18, 0.4, 17.6], [1.73, 4.25, 17.6], [1.45, 2.33, 18.38], [0.0, 0.0, 18.38], [5.01, 1.24, 19.14], [3.05, 3.43, 19.2], [0.45, 3.43, 19.78], [2.4, 1.25, 19.86], [4.05, 2.31, 20.6], [3.26, 9.3, 20.59], [4.37, 4.2, 21.46], [3.84, 0.37, 21.29], [2.81, 2.6, 22.24], [0.34, 1.86, 21.91], [0.68, 9.26, 22.75], [1.38, 2.41, 22.84], [1.23, 3.76, 23.23], [1.25, 1.29, 23.8], [1.63, 5.69, 6.52], [1.94, 8.25, 6.51], [5.5, 4.65, 7.5], [1.78, 6.98, 7.25], [0.54, 6.7, 8.13], [3.01, 7.26, 8.15], [4.1, 5.03, 8.84], [4.63, 8.93, 8.85], [4.36, 6.98, 9.6], [2.91, 4.65, 9.64], [2.76, 5.88, 10.41], [0.8, 8.08, 10.4], [3.38, 8.08, 11.02], [5.35, 5.88, 11.01], [1.78, 6.98, 11.8], [5.5, 4.65, 11.8], [2.06, 8.9, 12.59], [1.5, 5.05, 12.59], [5.54, 7.38, 13.21], [3.19, 6.58, 13.21], [2.91, 4.65, 13.99], [4.36, 6.98, 13.99], [4.21, 8.21, 14.78], [4.52, 5.75, 14.78], [1.93, 5.75, 15.4], [1.62, 8.21, 15.4], [5.5, 4.65, 16.19], [1.78, 6.98, 16.19], [0.6, 6.58, 16.97], [2.95, 7.38, 16.97], [4.08, 5.05, 17.6], [4.64, 8.9, 17.6], [4.36, 6.98, 18.38], [2.91, 4.65, 18.38], [2.74, 5.9, 19.12], [0.79, 8.08, 19.18], [3.37, 8.09, 19.77], [5.3, 5.88, 19.82], [1.78, 6.95, 20.54], [0.34, 4.64, 20.59], [2.12, 8.85, 21.45], [1.58, 5.03, 21.25], [5.64, 7.28, 22.03], [3.22, 6.49, 21.86], [2.91, 4.61, 22.8], [4.3, 7.03, 22.66], [4.1, 8.33, 23.25], [4.28, 6.08, 23.75], [0.78, 3.69, 41.48], [3.4, 4.54, 41.42], [5.1, 5.16, 41.03], [2.42, 3.11, 41.04], [3.84, 2.05, 40.54], [1.18, 1.51, 40.48], [5.35, 2.89, 39.75], [2.59, 0.62, 39.71], [4.69, 4.54, 39.29], [2.06, 3.67, 39.3], [2.74, 1.34, 38.01], [0.2, 2.22, 38.0], [2.06, 2.97, 37.62], [4.81, 5.3, 37.63], [1.04, 4.38, 36.91], [3.58, 3.83, 36.91], [2.24, 0.59, 36.19], [4.99, 2.92, 36.19], [1.56, 2.23, 35.83], [4.09, 1.33, 35.84], [5.12, 3.66, 34.49], [2.59, 4.55, 34.48], [4.45, 5.3, 34.13], [1.7, 2.97, 34.14], [3.11, 2.05, 33.42], [0.47, 1.5, 33.41], [4.63, 2.91, 32.7], [1.88, 0.59, 32.7], [3.95, 4.55, 32.34], [1.31, 3.66, 32.35], [2.02, 1.33, 31.0], [4.66, 2.23, 30.99], [1.35, 2.97, 30.64], [4.09, 5.29, 30.65], [0.31, 4.37, 29.92], [2.85, 3.83, 29.93], [1.52, 0.58, 29.16], [4.24, 2.91, 29.18], [0.8, 2.21, 28.8], [3.35, 1.33, 28.81], [4.25, 3.76, 27.53], [1.78, 4.51, 27.51], [3.88, 5.54, 27.16], [0.95, 2.9, 27.1], [2.4, 2.03, 26.34], [4.93, 1.49, 26.31], [3.91, 3.02, 25.84], [1.32, 0.61, 25.52], [2.97, 4.29, 24.88], [0.38, 3.73, 25.53], [1.1, 8.35, 41.48], [3.72, 9.19, 41.42], [4.78, 0.51, 41.03], [2.74, 7.76, 41.04], [4.16, 6.7, 40.54], [1.51, 6.16, 40.48], [5.67, 7.55, 39.75], [2.91, 5.27, 39.71], [5.01, 9.2, 39.29], [2.38, 8.32, 39.3], [3.06, 5.99, 38.01], [0.52, 6.87, 38.0], [2.38, 7.63, 37.62], [4.48, 0.64, 37.63], [1.36, 9.03, 36.91], [3.9, 8.48, 36.91], [2.56, 5.24, 36.19], [5.31, 7.57, 36.19], [1.89, 6.88, 35.83], [4.42, 5.99, 35.84], [5.44, 8.31, 34.49], [2.92, 9.21, 34.48], [4.13, 0.65, 34.13], [2.02, 7.62, 34.14], [3.43, 6.71, 33.42], [0.8, 6.16, 33.41], [4.95, 7.57, 32.7], [2.21, 5.24, 32.7], [4.28, 9.21, 32.34], [1.63, 8.31, 32.35], [2.34, 5.98, 31.0], [4.98, 6.88, 30.99], [1.67, 7.62, 30.64], [3.77, 0.64, 30.65], [0.66, 9.03, 29.95], [3.18, 8.49, 29.92], [1.83, 5.2, 29.2], [4.63, 7.62, 29.23], [1.19, 6.83, 28.86], [3.72, 6.04, 28.85], [4.86, 8.32, 27.6], [2.17, 9.15, 27.47], [3.44, 0.52, 27.07], [1.32, 7.57, 27.21], [2.62, 6.54, 26.26], [5.28, 6.34, 26.2], [4.39, 7.6, 24.99], [1.47, 5.09, 25.8], [3.57, 9.07, 25.49], [0.93, 8.53, 24.66]], "largest_force_eV_per_A": 0.034}, "run_times": ["structure search with the learned potential PET-MAD and D3 (196 atoms): 603 s on 16 vCPUs (AMD EPYC).", "r²SCAN+rVV10 potentials and edges of a bulk crystal in our DFT code, 2 runs (10 to 12 atoms): 7 to 8 s each on 16 vCPUs (AMD EPYC).", "HSE06 band edges of a bulk crystal in our DFT code, 2 runs (10 to 12 atoms): 8 to 20 s each on 16 vCPUs (AMD EPYC, Intel Xeon).", "r²SCAN+rVV10 relaxation of a slab in our DFT code, 3 runs (96 to 196 atoms): 54 to 409 s each on 16 vCPUs (Intel Xeon).", "r²SCAN+rVV10 single point of a slab in our DFT code, 3 runs (96 to 196 atoms): 43 to 148 s each on 16 vCPUs (Intel Xeon)."]}